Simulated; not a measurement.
{"material": "R-3m Ge₄As₂Te₇(0001) on P2₁/c NdPO₄(001)", "family": "junctions of semiconductors and insulators", "design": {"substrate": "NdPO4", "film": "Ge4As2Te7", "fit": 1}, "method": "One abrupt interface between two stoichiometric slabs in vacuum, at 0 K, with the film strained to the substrate. Indices are on the axes of each space group's standard setting. Each crystal was relaxed beforehand in r²SCAN+rVV10 in VASP. The learned potential PET-MAD ranked its faces and endings, and with D3 chose the arrangement, and but for magnetic metals and some other magnets set the film's thinning and inner displacements and each slab's far face, which DFT holds as they are. r²SCAN+rVV10 in our DFT code (PAW, 480 eV, dipole correction) relaxed up to 6 Å on each side of the interface, and the same atoms of each slab alone, for up to three pairs of endings. The values are those of the pair with the highest work of separation less the cost of its two cuts, which is the potential's less what the bare slabs gain in DFT. Band edges are those of the unstrained bulk crystals in HSE06, plus any spin–orbit shift, lined up by the atoms' potentials in each slab's middle, and followed to the interface along any field there. The spin–orbit shifts of Ge₄As₂Te₇ are HSE06's own, on that build. They're how far the whole zone's edges move, against the mean potential, when the coupling is turned on. The spin–orbit shifts of NdPO₄ are from r²SCAN in VASP. A bare slab's levels follow its field only until a band edge reaches the Fermi level, but the dipole follows it all the way, as the joined cell's levels do.", "check_against_measurements": {"summary": "The valence offsets were compared with published measurements on 103 pairs, whatever face was measured, and the conduction offsets on 40, many of them derived from measured gaps. They were 0.91 and 0.93 eV off (root mean square). Half of the valence offsets were within 0.38 eV, but 19 missed by over 1 eV, and the worst by 3.9 eV. Sorted afterwards, those with a face that is said to be made neutral by a partly filled plane, or with a warning of a field, did no better than predicting no change, and those with a gap of over 6 eV were about 1.2 eV off. The work and the dipole are unchecked. About a fifth of the library was added after this comparison: most of its magnets, ordered alloys and semimetals, every crystal of over 24 atoms, and those with Pr, Nd or a noble gas.", "properties": {"valence offset": {"bar": "missed, with a mean error in a change of 0.92 eV, against a bar of 0.35 and 1.76 for predicting no change", "least_change_taken_as_resolved": "0.95 eV"}, "conduction offset": {"bar": "missed, with a mean error in a change of 0.70 eV, against a bar of 0.35 and 1.42 for predicting no change", "least_change_taken_as_resolved": "0.95 eV"}}}, "known_limit": "Our DFT code often warns that a k-mesh, which is shifted off Γ, lacks the crystal's symmetry. For 107 bulk crystals with that warning, the HSE06 gaps were within 0.1 eV of VASP's. Its effect on the slabs is untested.", "warnings": ["The 4f electrons of Nd are held in the core, as for a trivalent atom, by pslibrary's PAW files with an added f projector that was set by agreement with VASP.", "In real NdPO₄, 4f levels can lie inside this gap, which may then be narrower by half an eV or more, and neither code has them.", "Nothing tests how far the two crystals would react in time, or whether this interface could be grown. Other faces, endings or oxygen contents can give very different values."], "caution": "Some of these results are doubtful; see the notes after them.", "substrate": {"formula": "NdPO4", "space_group": "P2_1/c", "lattice_lengths_A": [6.391, 6.945, 8.117], "face": "(001)", "cells_in_the_ending": 1, "outer_planes_before_relaxing": "O, O₂ at 0.6 Å, NdP at 1.2 Å, NdO₂ at 1.5 Å", "on_the_relaxed_bare_face": "each element's outermost atom lies at a depth of 0.0 Å for O, 1.0 Å for P and 1.3 Å for Nd", "hse06_gap_eV": 7.51, "r2scan_rvv10_gap_without_spin_orbit_coupling_eV": 6.37, "spin_orbit_coupling_included": true, "bare_ionisation_energy_eV": 8.69, "bare_electron_affinity_eV": 1.17}, "film": {"formula": "Ge4As2Te7", "space_group": "R-3m", "lattice_lengths_A": [4.142, 4.142, 70.963], "face": "(0001)", "cells_in_the_ending": 1, "outer_planes_before_relaxing": "Te, As at 1.5 Å", "on_the_relaxed_bare_face": "each element's outermost atom lies at a depth of 0.0 Å for Te, 1.5 Å for As and 5.1 Å for Ge", "note": "The lattice lengths are the unstrained crystal's, and the bare levels the strained film's.", "hse06_gap_eV": 0.12, "r2scan_rvv10_gap_without_spin_orbit_coupling_eV": 0.11, "spin_orbit_coupling_included": true, "bare_ionisation_energy_eV": 4.45, "bare_electron_affinity_eV": 4.33}, "fit": "6 cells of Ge₄As₂Te₇(0001) on 2 of NdPO₄(001), with [10-10] along [010], in 88.8 Å² and 222 atoms; the film is strained by +2.9% and −3.2% in the plane and +0.8% along its normal", "values": {"valence_offset_eV": 3.84, "conduction_offset_eV": -3.56, "work_of_separation_J_per_m2": 0.32, "shortest_distance_across_A": 3.04, "interface_dipole_eV": -0.34, "alignment": "straddling (type I), with the lower conduction edge in Ge₄As₂Te₇ and the higher valence edge in Ge₄As₂Te₇"}, "standard_errors": {}, "definitions": {"valence_offset_eV": "The film's valence edge less the substrate's.", "conduction_offset_eV": "The film's conduction edge less the substrate's.", "work_of_separation_J_per_m2": "The energy to part the interface into two relaxed slabs, with the film still strained.", "shortest_distance_across_A": "The shortest distance between an atom of the substrate and one of the film.", "interface_dipole_eV": "How far joining raises the film's levels against the substrate's, from where a common vacuum level puts them."}, "search": ["the learned potential PET-MAD, with D3's dispersion, relaxed 32 placings, and has a work of separation of 0.30 J/m² for this one", "NdPO₄ ends, before relaxing and in one cell of its face, in O, O₂ at 0.6 Å, NdP at 1.2 Å, NdO₂ at 1.5 Å", "Ge₄As₂Te₇ ends, before relaxing and in one cell of its face, in Te, As at 1.5 Å", "the potential has no spin, and was given La in place of Nd"], "other_endings": [], "bonding": "shortest distance across 3.04 Å (Te–O, the film's atom first); contacts within 1.17 times their covalent radii and 0.7 Å of both atoms' shortest: Te–Nd 1.1 per nm² at 3.87 Å", "structure": {"cell_A": [[0.0, 6.945, 0.0], [-12.781, 0.0, 0.0], [0.0, 0.0, 56.0]], "symbols": "O O O P Nd O O Nd P O O O O O O P Nd O O Nd P O O O O O O P Nd O O Nd P O O O O O O P Nd O O Nd P O O O O O O P Nd O O Nd P O O O O O O P Nd O O Nd P O O O O O O P Nd O O Nd P O O O O O O P Nd O O Nd P O O O O O O P Nd O O Nd P O O O O O O P Nd O O Nd P O O O O O O P Nd O O Nd P O O O O O O P Nd O O Nd P O O O Te As Te Ge Te Ge Te Ge Te Ge Te As Te Te As Te Ge Te Ge Te Ge Te Ge Te As Te Te As Te Ge Te Ge Te Ge Te Ge Te As Te Te As Te Ge Te Ge Te Ge Te Ge Te As Te Te As Te Ge Te Ge Te Ge Te Ge Te As Te Te As Te Ge Te Ge Te Ge Te Ge Te As Te", "substrate_atoms": 144, "positions_from_the_learned_potential_A": [[-2.52, 2.44, 6.72], [-4.6, 1.05, 7.4], [-2.64, 5.44, 7.4], [-3.64, 2.22, 7.72], [-0.52, 2.26, 8.07], [-0.69, 6.85, 8.18], [-4.65, 3.4, 7.9], [-4.78, 5.78, 8.47], [-1.69, 5.72, 8.52], [-2.86, 1.97, 9.05], [-0.75, 4.54, 8.91], [-2.53, 6.04, 9.78], [-5.11, 0.68, 10.14], [-0.55, 2.27, 10.69], [-5.07, 4.93, 10.76], [-6.07, 1.11, 11.25], [-2.92, 1.09, 11.34], [-3.19, 3.49, 11.61], [-0.68, 0.03, 11.66], [-0.97, 4.58, 11.74], [-4.19, 4.6, 11.97], [-5.19, 1.48, 12.43], [-3.34, 5.79, 12.48], [-5.17, 4.21, 13.08], [-1.14, 2.74, 13.41], [-2.98, 1.16, 14.02], [-1.12, 5.46, 14.06], [-2.12, 2.34, 14.53], [-5.36, 2.38, 14.68], [-5.59, 6.91, 14.87], [-3.13, 3.44, 14.89], [-3.35, 5.85, 15.08], [-0.21, 5.81, 15.23], [-1.2, 1.99, 15.7], [-5.74, 4.63, 15.74], [-1.18, 6.21, 16.35], [-3.55, 0.74, 16.68], [-5.38, 2.32, 17.29], [-3.53, 4.96, 17.33], [-4.53, 1.13, 17.8], [-1.38, 1.1, 17.95], [-1.6, 3.51, 18.14], [-5.54, 0.03, 18.16], [-5.76, 4.57, 18.35], [-2.61, 4.6, 18.5], [-3.61, 1.48, 18.97], [-1.76, 5.79, 19.01], [-3.59, 4.21, 19.62], [-5.96, 2.74, 19.95], [-1.4, 1.16, 20.55], [-5.94, 5.46, 20.6], [-0.54, 2.34, 21.07], [-3.76, 2.36, 21.28], [-4.06, 6.91, 21.4], [-1.53, 3.45, 21.44], [-1.83, 5.86, 21.66], [-5.06, 5.82, 21.79], [-6.04, 2.0, 22.27], [-4.21, 4.65, 22.36], [-6.04, 6.25, 22.89], [-2.2, 0.94, 23.25], [-3.94, 2.41, 24.23], [-1.95, 5.04, 23.96], [-3.02, 1.2, 24.53], [-6.32, 1.15, 24.56], [-0.15, 3.52, 24.91], [-4.04, 0.07, 24.82], [-4.25, 4.69, 25.04], [-1.1, 4.71, 25.2], [-2.05, 1.38, 25.67], [-0.1, 5.84, 25.56], [-2.15, 4.45, 26.28], [-8.91, 2.44, 6.72], [-10.99, 1.05, 7.4], [-9.04, 5.44, 7.4], [-10.03, 2.22, 7.72], [-6.91, 2.26, 8.07], [-7.08, 6.85, 8.18], [-11.04, 3.4, 7.9], [-11.17, 5.78, 8.47], [-8.08, 5.72, 8.52], [-9.25, 1.97, 9.05], [-7.14, 4.54, 8.91], [-8.93, 6.04, 9.78], [-11.5, 0.68, 10.14], [-6.94, 2.27, 10.69], [-11.46, 4.93, 10.76], [-12.46, 1.11, 11.25], [-9.31, 1.09, 11.34], [-9.58, 3.49, 11.61], [-7.08, 0.03, 11.66], [-7.36, 4.58, 11.74], [-10.58, 4.6, 11.97], [-11.58, 1.48, 12.43], [-9.73, 5.79, 12.48], [-11.56, 4.21, 13.08], [-7.53, 2.74, 13.41], [-9.37, 1.16, 14.02], [-7.51, 5.46, 14.06], [-8.51, 2.34, 14.53], [-11.75, 2.38, 14.68], [-11.98, 6.91, 14.87], [-9.52, 3.44, 14.89], [-9.74, 5.85, 15.08], [-6.6, 5.81, 15.23], [-7.59, 1.99, 15.7], [-12.13, 4.63, 15.74], [-7.57, 6.21, 16.35], [-9.94, 0.74, 16.68], [-11.77, 2.32, 17.29], [-9.92, 4.96, 17.33], [-10.92, 1.13, 17.8], [-7.77, 1.1, 17.95], [-7.99, 3.51, 18.14], [-11.93, 0.03, 18.16], [-12.15, 4.57, 18.35], [-9.0, 4.6, 18.5], [-10.0, 1.48, 18.97], [-8.15, 5.79, 19.01], [-9.98, 4.21, 19.62], [-12.35, 2.74, 19.95], [-7.79, 1.16, 20.55], [-12.33, 5.46, 20.6], [-6.93, 2.34, 21.07], [-10.15, 2.36, 21.28], [-10.44, 6.91, 21.4], [-7.93, 3.44, 21.44], [-8.22, 5.85, 21.67], [-11.45, 5.82, 21.79], [-12.43, 1.99, 22.26], [-10.6, 4.65, 22.35], [-12.43, 6.25, 22.89], [-8.56, 0.89, 23.26], [-10.36, 2.36, 24.16], [-8.33, 4.95, 23.93], [-9.42, 1.17, 24.52], [-12.7, 1.13, 24.55], [-6.49, 3.53, 25.01], [-10.41, 0.03, 24.83], [-10.65, 4.63, 25.01], [-7.51, 4.69, 25.22], [-8.47, 1.43, 25.66], [-6.58, 5.87, 25.57], [-8.58, 4.41, 26.26], [-7.52, 2.52, 49.28], [-3.47, 4.84, 47.73], [-5.38, 3.77, 45.87], [-3.43, 2.67, 44.2], [-3.21, 4.99, 42.39], [-5.55, 3.83, 40.67], [-3.21, 2.68, 38.91], [-3.42, 4.99, 37.12], [-5.34, 3.84, 35.42], [-5.55, 6.16, 33.6], [-3.23, 5.05, 31.93], [-5.55, 3.91, 30.11], [-1.15, 6.38, 28.59], [-11.78, 2.52, 49.28], [-7.73, 4.84, 47.73], [-9.64, 3.77, 45.87], [-7.69, 2.67, 44.2], [-7.48, 4.99, 42.39], [-9.81, 3.83, 40.67], [-7.47, 2.68, 38.91], [-7.68, 4.99, 37.12], [-9.6, 3.84, 35.42], [-9.81, 6.16, 33.6], [-7.51, 5.04, 31.97], [-9.81, 4.03, 29.92], [-5.26, 6.29, 28.48], [-9.65, 5.99, 49.28], [-5.6, 1.37, 47.73], [-7.51, 0.3, 45.87], [-5.56, 6.14, 44.2], [-5.34, 1.52, 42.39], [-7.68, 0.36, 40.67], [-5.34, 6.15, 38.91], [-5.55, 1.52, 37.12], [-7.47, 0.37, 35.42], [-7.68, 2.68, 33.6], [-5.41, 1.59, 31.94], [-7.75, 0.57, 30.07], [-3.34, 2.8, 28.57], [-3.26, 2.52, 49.28], [-11.99, 4.84, 47.73], [-1.12, 3.77, 45.87], [-11.95, 2.67, 44.2], [-11.74, 4.99, 42.39], [-1.29, 3.83, 40.67], [-11.73, 2.68, 38.91], [-11.94, 4.99, 37.12], [-1.08, 3.84, 35.42], [-1.29, 6.16, 33.6], [-11.77, 5.11, 31.86], [-1.37, 4.04, 30.03], [-9.74, 6.38, 28.54], [-1.13, 5.99, 49.28], [-9.86, 1.37, 47.73], [-11.77, 0.3, 45.87], [-9.82, 6.14, 44.2], [-9.61, 1.52, 42.39], [-11.94, 0.36, 40.67], [-9.6, 6.15, 38.91], [-9.81, 1.52, 37.12], [-11.73, 0.37, 35.42], [-11.94, 2.68, 33.6], [-9.61, 1.6, 31.93], [-11.97, 0.47, 30.12], [-7.45, 2.8, 28.53], [-5.39, 5.99, 49.28], [-1.34, 1.37, 47.73], [-3.25, 0.3, 45.87], [-1.3, 6.14, 44.2], [-1.08, 1.52, 42.39], [-3.42, 0.36, 40.67], [-1.08, 6.15, 38.91], [-1.29, 1.52, 37.12], [-3.21, 0.37, 35.42], [-3.42, 2.68, 33.6], [-1.12, 1.61, 31.97], [-3.42, 0.5, 30.07], [-11.71, 2.95, 28.35]], "relaxed_positions_A": [[-2.52, 2.44, 6.72], [-4.6, 1.05, 7.4], [-2.64, 5.44, 7.4], [-3.64, 2.22, 7.72], [-0.52, 2.26, 8.07], [-0.69, 6.85, 8.18], [-4.65, 3.4, 7.9], [-4.78, 5.78, 8.47], [-1.69, 5.72, 8.52], [-2.86, 1.97, 9.05], [-0.75, 4.54, 8.91], [-2.53, 6.04, 9.78], [-5.11, 0.68, 10.14], [-0.55, 2.27, 10.69], [-5.07, 4.93, 10.76], [-6.07, 1.11, 11.25], [-2.92, 1.09, 11.34], [-3.19, 3.49, 11.61], [-0.68, 0.03, 11.66], [-0.97, 4.58, 11.74], [-4.19, 4.6, 11.97], [-5.19, 1.48, 12.43], [-3.34, 5.79, 12.48], [-5.17, 4.21, 13.08], [-1.14, 2.74, 13.41], [-2.98, 1.16, 14.02], [-1.12, 5.46, 14.06], [-2.12, 2.34, 14.53], [-5.36, 2.38, 14.68], [-5.59, 6.91, 14.87], [-3.13, 3.44, 14.89], [-3.35, 5.85, 15.08], [-0.21, 5.81, 15.23], [-1.2, 1.99, 15.7], [-5.74, 4.63, 15.74], [-1.18, 6.21, 16.35], [-3.55, 0.74, 16.68], [-5.38, 2.32, 17.29], [-3.53, 4.96, 17.33], [-4.53, 1.13, 17.8], [-1.38, 1.1, 17.95], [-1.6, 3.51, 18.14], [-5.54, 0.03, 18.16], [-5.76, 4.57, 18.35], [-2.61, 4.6, 18.5], [-3.61, 1.48, 18.97], [-1.76, 5.79, 19.01], [-3.59, 4.21, 19.62], [-5.96, 2.74, 19.95], [-1.4, 1.16, 20.55], [-5.94, 5.46, 20.6], [-0.55, 2.36, 21.06], [-3.78, 2.38, 21.23], [-4.01, 6.92, 21.36], [-1.58, 3.46, 21.39], [-1.79, 5.88, 21.64], [-5.04, 5.86, 21.76], [-6.03, 2.06, 22.26], [-4.2, 4.68, 22.34], [-6.03, 6.32, 22.83], [-2.15, 0.92, 23.17], [-3.9, 2.41, 24.16], [-1.9, 5.01, 23.84], [-2.98, 1.19, 24.46], [-6.3, 1.15, 24.47], [-0.08, 3.51, 24.84], [-4.02, 0.07, 24.74], [-4.18, 4.69, 24.9], [-1.05, 4.7, 25.1], [-1.99, 1.36, 25.58], [-0.05, 5.84, 25.44], [-2.13, 4.46, 26.15], [-8.91, 2.44, 6.72], [-10.99, 1.05, 7.4], [-9.04, 5.44, 7.4], [-10.03, 2.22, 7.72], [-6.91, 2.26, 8.07], [-7.08, 6.85, 8.18], [-11.04, 3.4, 7.9], [-11.17, 5.78, 8.47], [-8.08, 5.72, 8.52], [-9.25, 1.97, 9.05], [-7.14, 4.54, 8.91], [-8.93, 6.04, 9.78], [-11.5, 0.68, 10.14], [-6.94, 2.27, 10.69], [-11.46, 4.93, 10.76], [-12.46, 1.11, 11.25], [-9.31, 1.09, 11.34], [-9.58, 3.49, 11.61], [-7.08, 0.03, 11.66], [-7.36, 4.58, 11.74], [-10.58, 4.6, 11.97], [-11.58, 1.48, 12.43], [-9.73, 5.79, 12.48], [-11.56, 4.21, 13.08], [-7.53, 2.74, 13.41], [-9.37, 1.16, 14.02], [-7.51, 5.46, 14.06], [-8.51, 2.34, 14.53], [-11.75, 2.38, 14.68], [-11.98, 6.91, 14.87], [-9.52, 3.44, 14.89], [-9.74, 5.85, 15.08], [-6.6, 5.81, 15.23], [-7.59, 1.99, 15.7], [-12.13, 4.63, 15.74], [-7.57, 6.21, 16.35], [-9.94, 0.74, 16.68], [-11.77, 2.32, 17.29], [-9.92, 4.96, 17.33], [-10.92, 1.13, 17.8], [-7.77, 1.1, 17.95], [-7.99, 3.51, 18.14], [-11.93, 0.03, 18.16], [-12.15, 4.57, 18.35], [-9.0, 4.6, 18.5], [-10.0, 1.48, 18.97], [-8.15, 5.79, 19.01], [-9.98, 4.21, 19.62], [-12.35, 2.74, 19.95], [-7.79, 1.16, 20.55], [-12.33, 5.46, 20.6], [-6.94, 2.36, 21.06], [-10.17, 2.38, 21.23], [-10.4, 6.92, 21.37], [-7.97, 3.45, 21.39], [-8.17, 5.87, 21.64], [-11.43, 5.85, 21.76], [-12.42, 2.05, 22.25], [-10.6, 4.67, 22.34], [-12.42, 6.33, 22.82], [-8.51, 0.86, 23.2], [-10.32, 2.35, 24.08], [-8.28, 4.92, 23.82], [-9.38, 1.16, 24.46], [-12.67, 1.13, 24.46], [-6.42, 3.53, 24.94], [-10.4, 0.03, 24.76], [-10.59, 4.62, 24.88], [-7.46, 4.69, 25.11], [-8.41, 1.41, 25.58], [-6.53, 5.88, 25.45], [-8.56, 4.42, 26.13], [-7.5, 2.5, 49.24], [-3.46, 4.83, 47.69], [-5.36, 3.75, 45.83], [-3.41, 2.65, 44.16], [-3.2, 4.97, 42.35], [-5.54, 3.81, 40.63], [-3.19, 2.66, 38.87], [-3.4, 4.97, 37.08], [-5.32, 3.83, 35.38], [-5.54, 6.14, 33.56], [-3.19, 5.04, 31.85], [-5.56, 3.88, 30.03], [-1.14, 6.36, 28.51], [-11.76, 2.5, 49.24], [-7.72, 4.83, 47.69], [-9.62, 3.75, 45.83], [-7.67, 2.65, 44.16], [-7.46, 4.97, 42.35], [-9.8, 3.81, 40.63], [-7.45, 2.66, 38.87], [-7.66, 4.97, 37.08], [-9.58, 3.83, 35.38], [-9.8, 6.14, 33.56], [-7.47, 5.04, 31.91], [-9.83, 4.04, 29.8], [-5.21, 6.25, 28.36], [-9.63, 5.97, 49.24], [-5.59, 1.35, 47.69], [-7.49, 0.28, 45.83], [-5.54, 6.13, 44.16], [-5.33, 1.5, 42.35], [-7.67, 0.34, 40.63], [-5.32, 6.13, 38.87], [-5.53, 1.5, 37.08], [-7.45, 0.35, 35.38], [-7.67, 2.67, 33.56], [-5.35, 1.57, 31.87], [-7.82, 0.58, 30.03], [-3.36, 2.79, 28.48], [-3.24, 2.5, 49.24], [-11.98, 4.83, 47.69], [-1.1, 3.75, 45.83], [-11.93, 2.65, 44.16], [-11.72, 4.97, 42.35], [-1.28, 3.81, 40.63], [-11.71, 2.66, 38.87], [-11.92, 4.97, 37.08], [-1.06, 3.83, 35.38], [-1.27, 6.14, 33.56], [-11.74, 5.08, 31.78], [-1.43, 4.01, 29.96], [-9.72, 6.41, 28.47], [-1.11, 5.97, 49.24], [-9.85, 1.35, 47.69], [-11.75, 0.28, 45.83], [-9.8, 6.13, 44.16], [-9.59, 1.5, 42.35], [-11.93, 0.34, 40.63], [-9.58, 6.13, 38.87], [-9.79, 1.5, 37.08], [-11.71, 0.35, 35.38], [-11.93, 2.67, 33.56], [-9.6, 1.61, 31.86], [-12.01, 0.43, 30.07], [-7.45, 2.8, 28.46], [-5.37, 5.97, 49.24], [-1.33, 1.35, 47.69], [-3.23, 0.28, 45.83], [-1.28, 6.13, 44.16], [-1.07, 1.5, 42.35], [-3.41, 0.34, 40.63], [-1.06, 6.13, 38.87], [-1.27, 1.5, 37.08], [-3.19, 0.35, 35.38], [-3.4, 2.67, 33.56], [-1.08, 1.59, 31.92], [-3.42, 0.45, 29.94], [-11.64, 2.96, 28.22]], "largest_force_eV_per_A": 0.079}, "notes_on_the_results": {"warnings": ["Spin–orbit coupling may close or invert Ge₄As₂Te₇'s gap, so its edges may be out by a few tenths of an eV.", "The comparison with measurements had no search of the whole zone, and took every spin–orbit shift from r²SCAN, so it doesn't test how the edges of Ge₄As₂Te₇ are found here."]}, "run_times": ["structure search with the learned potential PET-MAD and D3 (222 atoms): 773 s on 16 vCPUs (AMD EPYC).", "r²SCAN+rVV10 potentials and edges of a bulk crystal in our DFT code, 2 runs (13 to 24 atoms): 8 to 10 s each on 16 vCPUs (AMD EPYC).", "HSE06 band edges of a bulk crystal in our DFT code (24 atoms): 28 s on 60 vCPUs (AMD EPYC).", "HSE06 band edges of a bulk crystal in our DFT code (13 atoms): 43 s on 16 vCPUs (AMD EPYC).", "r²SCAN+rVV10 relaxation of a slab in our DFT code, 3 runs (78 to 222 atoms): 72 to 2,535 s each on 16 vCPUs (AMD EPYC, Intel Xeon).", "r²SCAN+rVV10 single point of a slab in our DFT code, 3 runs (78 to 222 atoms): 54 to 532 s each on 16 vCPUs (AMD EPYC, Intel Xeon).", "HSE06 band edges of NdPO₄, at listed points and over the zone, in our DFT code (24 atoms): 22 s on 16 vCPUs (AMD EPYC).", "HSE06 band edges of Ge₄As₂Te₇, at listed points and over the zone, in our DFT code (13 atoms): 103 s on 16 vCPUs (AMD EPYC).", "HSE06 band edges of Ge₄As₂Te₇ over the zone, without and with spin–orbit coupling, each started from r²SCAN, in our DFT code (13 atoms): 436 s on 16 vCPUs (Intel Xeon)."]}